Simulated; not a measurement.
{"formula": "KNa3TiO4", "space_group": "P-1", "property": "orbital make-up of the electronic states", "method": {"name": "r²SCAN, with Löwdin's projections of the states", "program": "our DFT code", "known_error": "In our tests on 61 crystals, our DFT code and VASP agreed within 0.05 eV on a centre and 1 point on a share nine times in ten, but another choice of orbitals often changes a share by 10 to 60% of itself, and typically moves a centre by 0.1 eV, or by 0.3 for an early metal's d and 0.7 for a metal's p."}, "notes": ["Our DFT code projects the states on free atoms' orbitals, made orthogonal by Löwdin's method, and our own script averages over energy, so counts and shares are approximate.", "A shell's centre is the mean energy of the middle 80% of its filled states, over all its element's atoms, and its marks are the means around their 10% and 90% points. Its count includes its share of the bonds, so a formally empty shell has one too.", "What a shell has below the lowest energy that is counted, as in the 2s bands of N, O and F, is left out, so its count can be short.", "Energies are from the valence-band top, and states are counted down to −12 eV, or −17 for K 3p. A shell may have gaps between its marks, so its centre is a mean and needn't be a level. Weight in a distant band can pull a mark far out, and the centre too.", "The shares of the highest filled and the lowest empty state are means over any states that are degenerate with them. Those within 0.3 eV can differ, since a flatter band nearby can outweigh that state.", "The remaining notes are on the crystal's structure and ground state.", "In a wide-gap oxide of Ti, V, Nb, Ta, Mo or W, the gap in r²SCAN is typically 0 to 15% below the measured edge of absorption, by our tests."], "caution": "Some of these results are doubtful; see the notes after them.", "values": {"filled_shells": {"K 3p": {"electrons_per_atom": 6.0, "centre_eV": -12.34, "lower_mark_eV": -12.5, "upper_mark_eV": -12.2}, "Ti 3d": {"electrons_per_atom": 2.2, "centre_eV": -1.75, "lower_mark_eV": -2.1, "upper_mark_eV": -1.4}, "O 2p": {"electrons_per_atom": 5.1, "centre_eV": -1.07, "lower_mark_eV": -2.0, "upper_mark_eV": -0.1}}, "shares_within_0.3_eV_of_the_valence_band_top_percent": {"O 2p": 97, "the rest": 2}, "shares_within_0.3_eV_of_the_conduction_band_bottom_percent": {"O 2p": 3, "Ti 3d": 2, "the rest": 95}, "shares_of_the_highest_filled_state_percent": {"O 2p": 98, "the rest": 2}, "shares_of_the_lowest_empty_state_percent": {"O 2p": 2, "Ti 3d": 1, "the rest": 97}}, "structure": {"cell": {"a": 6.384, "b": 8.395, "c": 11.042, "alpha": 82.92, "beta": 76.47, "gamma": 79.51}, "sites": [["K", "2i", 0.0105, 0.1214, 0.1226], ["K", "2i", 0.0466, 0.3729, 0.3589], ["Na", "2i", 0.1857, 0.4421, 0.9007], ["Na", "2i", 0.1925, 0.9493, 0.3938], ["Na", "2i", 0.2047, 0.1708, 0.6419], ["Na", "2i", 0.4381, 0.0409, 0.8772], ["Na", "2i", 0.4588, 0.5707, 0.3759], ["Na", "2i", 0.4939, 0.3297, 0.1064], ["Ti", "2i", 0.1584, 0.7163, 0.147], ["Ti", "2i", 0.4168, 0.7842, 0.6404], ["O", "2i", 0.1216, 0.195, 0.8599], ["O", "2i", 0.1692, 0.7106, 0.311], ["O", "2i", 0.1732, 0.9168, 0.6052], ["O", "2i", 0.1999, 0.5146, 0.0904], ["O", "2i", 0.3138, 0.6222, 0.7511], ["O", "2i", 0.335, 0.8467, 0.0419], ["O", "2i", 0.4032, 0.3182, 0.4908], ["O", "2i", 0.4212, 0.1224, 0.2797]], "relaxed_in": "r²SCAN", "starting_structure": "a guess, made by putting other elements into another crystal's structure, and relaxing or resizing it with learned potentials"}, "ground_state": {"method": "r²SCAN", "program": "our DFT code", "energy_above_hull_meV_per_atom": 5, "magnetic_order": "none"}, "notes_on_the_results": {"notes": ["The highest energy at which K 3p holds most of the states is −12.16 eV, and the next band begins 9.95 eV above that.", "The rest of the states lies in shells that aren't named, such as most elements' outer s, or in no orbital, as between the atoms. At the conduction-band bottom it is so large that the named shells are a poor description. Most metals' empty p shells aren't projected on, so their neighbours' counts and shares take in part of that weight."]}, "run_times": {"this_property": ["Our DFT code, r²SCAN single point with density of states (36 atoms, 36 k-points, 378-point k-mesh for the density of states): 3.9 min on 16 vCPUs (Intel Xeon)."]}}